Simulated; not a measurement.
{"property": "wetting of a surface by a metal: the energies of its first pseudomorphic layers", "metal": "Cu", "substrate": "V(110)", "series": ["Whole layers on V(110), by the metal", "Whole layers of Cu, by the substrate"], "slab": "The slab was cut from the bulk crystal, and its lowest 2 atoms are held. Its cell has 8 atoms.", "method": "Plane-wave PAW DFT, with a dipole correction, a 18×16 k-mesh and 0.15 eV of Gaussian smearing, from which the energies are extrapolated to none. r²SCAN+rVV10 (cutoff 450 eV) chose the structures. PBEsol (420 eV), rev-vdW-DF2 (420 eV) and RPBE (420 eV) relaxed those again wherever they give a value, with no wider search. Each of these has its own lattice constant. In the DFT code each final energy had a search for lower electronic states with collinear spins, which doesn't try every magnetic order. There is no spin–orbit, zero-point or thermal term, and no vibrations were calculated. The free atom is in each method's lowest state, which needn't be the real atom's.", "search": "Each layer has one atom in the face's smallest cell. It was relaxed from each deep hollow of the best stack so far. Each method then relaxed the best again from a shifted start with no symmetry, while the other places may be saddles. The buried layer began as the first, with its atom and the substrate's top one swapped. The face's smallest cell allows nothing with a longer period, such as a slightly denser or looser layer, a dislocation, a ripple, or an alloy or antiferromagnetic order within a layer, any of which could lie lower. The clean face is unreconstructed too, which favours wetting where the real one reconstructs.", "definitions": "A layer's energy is the best stack's with it less the best without it, for each atom, over the unstrained bulk metal. If the first is negative, a whole layer is lower than large islands on this bare surface, so the metal wets it in equilibrium. If it's positive, this pseudomorphic layer alone doesn't wet.", "known_errors": "This method missed our own mark against measurements. In r²SCAN+rVV10 the first layer's sign gave the observed growth in 29 of 35 pairs, and wrongly said 'wets' in 1 and 'does not wet' in 5, while guessing that metals alone are wetted gets 29. Most of the latter misses are cobalt's. Real growth needn't be in equilibrium, and no nitride or carbide was among those pairs. On twelve of their own faces, metals' layers, which should be zero, were within 0.04 eV of it (about 1% of their cohesive energies). The smallest cell can hold a layer that isn't stable. Growing a stack layer by layer can miss a lower one. ", "doubts": ["Some of these results are doubtful; see the notes after them."], "layers'_energies_over_the_bulk_metal_eV": {"layer 1": {"r²SCAN+rVV10": -0.24, "PBEsol": -0.24, "rev-vdW-DF2": -0.28, "RPBE": -0.31}, "layer 2": {"r²SCAN+rVV10": -0.01, "PBEsol": -0.01, "rev-vdW-DF2": -0.02, "RPBE": -0.03}, "layer 3": {"r²SCAN+rVV10": 0.12, "PBEsol": 0.1, "rev-vdW-DF2": 0.08, "RPBE": 0.08}}, "agreement_on_the_sign": {"layer 1": "all 4 methods agree", "layer 2": "too close to tell, as a value is within 0.04 eV of zero", "layer 3": "all 4 methods agree"}, "first_layer's_change_of_the_surface_energy_J_per_m2": {"r²SCAN+rVV10": -0.62, "PBEsol": -0.62, "rev-vdW-DF2": -0.72, "RPBE": -0.77}, "first_layer's_binding_against_free_atoms_eV": {"r²SCAN+rVV10": 4.38, "PBEsol": 4.31, "rev-vdW-DF2": 3.88, "RPBE": 3.35}, "first_layer_buried_under_the_substrate's_top_layer_over_lying_on_it_eV": {"r²SCAN+rVV10": 0.73, "PBEsol": 0.76, "rev-vdW-DF2": 0.79, "RPBE": 0.81}, "free_atom's_unpaired_electrons": {"r²SCAN+rVV10": 1.0, "PBEsol": 1.0, "rev-vdW-DF2": 1.0, "RPBE": 1.0}, "bulk_metal_cohesive_energy_eV": {"r²SCAN+rVV10": 4.14, "PBEsol": 4.08, "rev-vdW-DF2": 3.6, "RPBE": 3.04}, "in_r²SCAN+rVV10": {"surface_cell_ang": [[2.577, 0.0], [1.718, 2.429]], "bulk_metal": "fcc, with a = 3.561 Å", "principal_strains_of_the_layers_percent": {"against its own fcc (111)": [18.2, -3.5], "against bcc (110) at the same volume per atom": [5.3, 5.3]}, "clean_slab": {"work_function_eV": 4.67}, "with 1 layer": {"neighbours_beneath_from_the_first_layer_up": ["2 V at 2.50 Å and 2 V at 2.91 Å, and straight above V at a depth of 4.04 Å"], "bader_charges_from_the_first_layer_up_e": [-0.33], "Hirshfeld_moments_from_the_first_layer_up_muB": [-0.01], "top_layer's_d_band_centre_within_-10_to_8_eV_of_the_Fermi_level_eV": -2.91, "work_function_eV": 4.21, "atoms_ang": ["V 0.000 0.000 2.000", "V 0.859 1.215 4.104", "V 0.001 0.000 6.197", "V 0.862 1.214 8.304", "V 0.005 0.001 10.403", "V 0.866 1.216 12.518", "V 0.008 0.001 14.620", "V 0.866 1.214 16.648", "Cu 1.724 2.430 18.661"]}, "with 2 layers": {"neighbours_beneath_from_the_first_layer_up": ["2 V at 2.54 Å, 1 V at 2.93 Å and 1 V at 2.96 Å, and straight above V at a depth of 4.11 Å", "2 Cu at 2.42 Å and 1 Cu at 2.61 Å"], "bader_charges_from_the_first_layer_up_e": [-0.28, -0.04], "Hirshfeld_moments_from_the_first_layer_up_muB": [0.0, 0.0], "top_layer's_d_band_centre_within_-10_to_8_eV_of_the_Fermi_level_eV": -2.45, "work_function_eV": 4.38, "atoms_ang": ["V 0.000 0.000 2.000", "V 0.859 1.215 4.104", "V 0.000 0.001 6.197", "V 0.860 1.217 8.304", "V 0.003 0.003 10.408", "V 0.863 1.218 12.512", "V 0.004 0.005 14.617", "V 0.862 1.220 16.671", "Cu 1.737 2.424 18.728", "Cu 2.845 3.462 20.615"]}, "with 3 layers": {"neighbours_beneath_from_the_first_layer_up": ["2 V at 2.54 Å, 1 V at 2.94 Å and 1 V at 2.96 Å, and straight above V at a depth of 4.10 Å", "1 Cu at 2.46 Å, 1 Cu at 2.47 Å and 1 Cu at 2.64 Å", "2 Cu at 2.42 Å and 1 Cu at 2.58 Å"], "top_layer's_other_places_over_this_one_eV": {"2 Cu at 2.42 Å and 1 Cu at 2.62 Å, and straight above Cu at a depth of 3.82 Å": 0.01}, "bader_charges_from_the_first_layer_up_e": [-0.3, 0.01, -0.03], "Hirshfeld_moments_from_the_first_layer_up_muB": [0.0, 0.0, 0.0], "top_layer's_d_band_centre_within_-10_to_8_eV_of_the_Fermi_level_eV": -2.34, "work_function_eV": 4.69, "atoms_ang": ["V 0.000 0.000 2.000", "V 0.859 1.215 4.104", "V 0.001 0.000 6.198", "V 0.861 1.214 8.303", "V 0.003 0.000 10.407", "V 0.862 1.216 12.514", "V 0.004 0.002 14.613", "V 0.863 1.217 16.650", "Cu 1.734 2.424 18.715", "Cu 2.848 3.459 20.656", "Cu 3.978 4.482 22.537"]}, "with the buried layer": {"top_atoms_ang": ["V 0.861 1.214 12.515", "V 0.002 -0.001 14.539", "Cu 0.862 1.213 16.627", "V 1.722 2.427 18.714"]}}, "notes_on_the_results": {"doubts": ["The program questioned the state or energy of the clean slab in r²SCAN+rVV10 (unconfirmed_state).", "The clean slab is magnetic in r²SCAN+rVV10, which may be an artefact, and the energies there include whatever of that magnetism the metal quenches."]}, "run_times": ["r²SCAN+rVV10 relaxation of a bulk metal in the DFT code, 2 runs (1 atoms): 8 to 10 s each on 8 vCPUs (AMD EPYC).", "r²SCAN+rVV10 relaxation of a clean slab (8 atoms): 446 s on 16 vCPUs (AMD EPYC).", "r²SCAN+rVV10 relaxation of whole layers, with the search for lower states, in the DFT code, 9 runs (9 to 11 atoms): 622 to 863 s each on 8 vCPUs (AMD EPYC).", "r²SCAN+rVV10 relaxation of whole layers from a shifted start, with no symmetry, in the DFT code, 4 runs (9 to 11 atoms): 144 to 337 s each on 8 vCPUs (AMD EPYC).", "PBEsol relaxation of a bulk metal in the DFT code, 2 runs (1 atoms): 7 to 11 s each on 8 vCPUs (AMD EPYC).", "PBEsol relaxation of a clean slab (8 atoms): 26 s on 16 vCPUs (AMD EPYC).", "PBEsol relaxation of whole layers, with the search for lower states, in the DFT code, 4 runs (9 to 11 atoms): 103 to 376 s each on 8 vCPUs (AMD EPYC, Intel Xeon).", "PBEsol relaxation of whole layers from a shifted start, with no symmetry, in the DFT code, 4 runs (9 to 11 atoms): 34 to 111 s each on 8 vCPUs (AMD EPYC, Intel Xeon).", "rev-vdW-DF2 relaxation of a bulk metal in the DFT code, 2 runs (1 atoms): 8 to 11 s each on 8 vCPUs (AMD EPYC).", "rev-vdW-DF2 relaxation of a clean slab (8 atoms): 33 s on 16 vCPUs (AMD EPYC).", "rev-vdW-DF2 relaxation of whole layers, with the search for lower states, in the DFT code, 4 runs (9 to 11 atoms): 121 to 227 s each on 8 vCPUs (AMD EPYC).", "rev-vdW-DF2 relaxation of whole layers from a shifted start, with no symmetry, in the DFT code, 4 runs (9 to 11 atoms): 39 to 54 s each on 8 vCPUs (AMD EPYC).", "RPBE relaxation of a bulk metal in the DFT code, 2 runs (1 atoms): 6 to 10 s each on 8 vCPUs (AMD EPYC).", "RPBE relaxation of a clean slab (8 atoms): 33 s on 16 vCPUs (AMD EPYC).", "RPBE relaxation of whole layers, with the search for lower states, in the DFT code, 4 runs (9 to 11 atoms): 163 to 298 s each on 8 vCPUs (AMD EPYC).", "RPBE relaxation of whole layers from a shifted start, with no symmetry, in the DFT code, 4 runs (9 to 11 atoms): 34 to 117 s each on 8 vCPUs (AMD EPYC).", "r²SCAN+rVV10 single point of a clean slab, with the search for lower states, in the DFT code (8 atoms): 440 s on 16 vCPUs (AMD EPYC).", "r²SCAN+rVV10 states of a free atom in the DFT code (1 atoms): 31 s on 8 vCPUs (AMD EPYC).", "PBEsol single point of a clean slab, with the search for lower states, in the DFT code (8 atoms): 38 s on 16 vCPUs (AMD EPYC).", "PBEsol states of a free atom in the DFT code (1 atoms): 11 s on 8 vCPUs (AMD EPYC).", "rev-vdW-DF2 single point of a clean slab, with the search for lower states, in the DFT code (8 atoms): 41 s on 16 vCPUs (AMD EPYC).", "rev-vdW-DF2 states of a free atom in the DFT code (1 atoms): 23 s on 8 vCPUs (AMD EPYC).", "RPBE single point of a clean slab, with the search for lower states, in the DFT code (8 atoms): 55 s on 16 vCPUs (AMD EPYC).", "RPBE states of a free atom in the DFT code (1 atoms): 11 s on 8 vCPUs (AMD EPYC)."]}